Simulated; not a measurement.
{"material": "Pmc2₁ AlGaN₂(010) [wurtzite (10-10)] on P2₁/m V₂O₅(001)", "family": "junctions of semiconductors and insulators", "design": {"substrate": "V2O5", "film": "AlGaN2", "fit": 1}, "method": "One abrupt interface between two stoichiometric slabs in vacuum, at 0 K, with the film strained to the substrate. Indices are on the axes of each space group's standard setting. Each crystal was relaxed beforehand in r²SCAN+rVV10 in VASP. The learned potential PET-MAD ranked its faces and endings, and with D3 chose the arrangement, and but for magnetic metals and some other magnets set the film's thinning and inner displacements and each slab's far face, which DFT holds as they are. r²SCAN+rVV10 in our DFT code (PAW, 480 eV, dipole correction) relaxed up to 6 Å on each side of the interface, and the same atoms of each slab alone, for up to three pairs of endings. The values are those of the pair with the highest work of separation less the cost of its two cuts, which is the potential's less what the bare slabs gain in DFT. Band edges are those of the unstrained bulk crystals in HSE06, plus any spin–orbit shift from r²SCAN in VASP, lined up by the atoms' potentials in each slab's middle, and followed to the interface along any field there.", "check_against_measurements": {"summary": "The valence offsets were compared with published measurements on 103 pairs, whatever face was measured, and the conduction offsets on 40, many of them derived from measured gaps. They were 0.91 and 0.93 eV off (root mean square). Half of the valence offsets were within 0.38 eV, but 19 missed by over 1 eV, and the worst by 3.9 eV. Sorted afterwards, those with a face that is said to be made neutral by a partly filled plane, or with a warning of a field, did no better than predicting no change, and those with a gap of over 6 eV were about 1.2 eV off. The work and the dipole are unchecked. About a fifth of the library was added after this comparison: most of its magnets, ordered alloys and semimetals, every crystal of over 24 atoms, and those with Pr, Nd or a noble gas.", "properties": {"valence offset": {"bar": "missed, with a mean error in a change of 0.92 eV, against a bar of 0.35 and 1.76 for predicting no change", "least_change_taken_as_resolved": "0.95 eV"}, "conduction offset": {"bar": "missed, with a mean error in a change of 0.70 eV, against a bar of 0.35 and 1.42 for predicting no change", "least_change_taken_as_resolved": "0.95 eV"}}}, "warnings": ["Under this face, AlGaN₂'s ordered cell has planes with unlike shares of Ga and Al, where a random alloy's are alike. So its bare levels and the values belong to this ordering and ending, and needn't be the alloy's.", "AlGaN₂ is a small ordered cell, which stands for a crystal whose mixed atoms are usually disordered. Its gap and band edges may differ from a random one's by a few tenths of an eV.", "Nothing tests how far the two crystals would react in time, or whether this interface could be grown. Other faces, endings or oxygen contents can give very different values."], "caution": "Some of these results are doubtful; see the notes after them.", "substrate": {"formula": "V2O5", "space_group": "P2_1/m", "lattice_lengths_A": [6.248, 3.549, 6.996], "face": "(001)", "cells_in_the_ending": 1, "outer_planes_before_relaxing": "O, VO at 1.5 Å, O₂ at 2.2 Å, V at 2.8 Å", "on_the_relaxed_bare_face": "each element's outermost atom lies at a depth of 0.0 Å for O and 1.5 Å for V", "hse06_gap_eV": 2.83, "r2scan_rvv10_gap_without_spin_orbit_coupling_eV": 1.75, "spin_orbit_coupling_included": false, "bare_ionisation_energy_eV": 9.77, "bare_electron_affinity_eV": 6.94}, "film": {"formula": "AlGaN2", "space_group": "Pmc2_1", "lattice_lengths_A": [3.141, 5.435, 5.088], "face": "(010)", "cells_in_the_ending": 1, "outer_planes_before_relaxing": "GaN, AlN at 0.9 Å, AlN at 2.7 Å", "on_the_relaxed_bare_face": "each element's outermost atom lies at a depth of 0.0 Å for N, 0.2 Å for Ga and 0.7 Å for Al", "note": "The lattice lengths are the unstrained crystal's, and the bare levels the strained film's.", "hse06_gap_eV": 4.39, "r2scan_rvv10_gap_without_spin_orbit_coupling_eV": 3.55, "spin_orbit_coupling_included": true, "bare_ionisation_energy_eV": 6.91, "bare_electron_affinity_eV": 2.52}, "fit": "4 cells of AlGaN₂(010) on 3 of V₂O₅(001), with [100] along [100], in 66.5 Å² and 254 atoms; the film is strained by +4.6% and −0.5% in the plane and −0.8% along its normal", "values": {"valence_offset_eV": 1.26, "conduction_offset_eV": 2.82, "work_of_separation_J_per_m2": 0.52, "shortest_distance_across_A": 1.95, "interface_dipole_eV": -1.6, "alignment": "staggered (type II), with the lower conduction edge in V₂O₅ and the higher valence edge in AlGaN₂"}, "standard_errors": {}, "definitions": {"valence_offset_eV": "The film's valence edge less the substrate's.", "conduction_offset_eV": "The film's conduction edge less the substrate's.", "work_of_separation_J_per_m2": "The energy to part the interface into two relaxed slabs, with the film still strained.", "shortest_distance_across_A": "The shortest distance between an atom of the substrate and one of the film.", "interface_dipole_eV": "How far joining raises the film's levels against the substrate's, from where a common vacuum level puts them."}, "search": ["the learned potential PET-MAD, with D3's dispersion, relaxed 32 placings, and has a work of separation of 0.65 J/m² for this one", "V₂O₅ ends, before relaxing and in one cell of its face, in O, VO at 1.5 Å, O₂ at 2.2 Å, V at 2.8 Å", "AlGaN₂ ends, before relaxing and in one cell of its face, in GaN, AlN at 0.9 Å, AlN at 2.7 Å", "AlGaN₂'s indices are on its ordered cell's axes, and its (010) is the (10-10) face of its parent wurtzite"], "other_endings": [], "bonding": "shortest distance across 1.95 Å (Ga–O, the film's atom first); contacts within 1.17 times their covalent radii and 0.7 Å of both atoms' shortest: Ga–O 3.0 per nm² at 1.95 Å", "structure": {"cell_A": [[0.0, 6.248, 0.0], [-10.647, 0.0, 0.0], [0.0, 0.0, 56.0]], "symbols": "O O V O O V O O V O O V O O O O V O O V O O V O O V O O O O V O O V O O V O O V O O O O V O O V O O V O O V O O O O V O O V O O V O O V O O O O V O O V O O V O O V O O O O V O O V O O V O O V O O O O V O O V O O V O O V O O O O V O O V O O V O O V O O Ga N Al N N Al N Ga Ga N Al N N Al N Ga Ga N Al N N Al N Ga Ga N Al N N Al N Ga Ga N Al N N Al N Ga Ga N Al N N Al N Ga Ga N Al N N Al N Ga Ga N Al N N Al N Ga Ga N Al N N Al N Ga Ga N Al N N Al N Ga Ga N Al N N Al N Ga Ga N Al N N Al N Ga Ga N Al N N Al N Ga Ga N Al N N Al N Ga Ga N Al N N Al N Ga Ga N Al N N Al N Ga", "substrate_atoms": 126, "positions_from_the_learned_potential_A": [[-4.43, 1.88, 6.78], [-4.44, 5.88, 8.16], [-4.43, 1.48, 8.28], [-6.21, 1.51, 8.9], [-4.44, 3.38, 9.02], [-4.44, 4.91, 9.58], [-6.21, 5.21, 10.04], [-4.44, 0.82, 10.52], [-6.21, 1.13, 10.97], [-6.21, 2.66, 11.5], [-4.44, 4.53, 11.67], [-6.21, 4.57, 12.27], [-6.21, 0.15, 12.4], [-4.44, 1.95, 13.77], [-6.21, 4.15, 13.78], [-4.44, 5.95, 15.15], [-4.44, 1.55, 15.3], [-6.21, 1.56, 15.9], [-4.44, 3.43, 16.05], [-4.44, 4.97, 16.58], [-6.21, 5.29, 17.05], [-4.44, 0.85, 17.5], [-6.21, 1.16, 17.97], [-6.21, 2.71, 18.5], [-4.44, 4.58, 18.65], [-6.21, 4.58, 19.25], [-6.21, 0.19, 19.4], [-4.44, 1.99, 20.77], [-6.21, 4.18, 20.78], [-4.37, 6.02, 22.16], [-4.44, 1.61, 22.27], [-6.22, 1.61, 22.87], [-4.43, 3.49, 23.01], [-4.43, 5.01, 23.55], [-6.22, 5.34, 23.98], [-4.42, 0.98, 24.5], [-6.21, 1.28, 24.91], [-6.21, 2.81, 25.43], [-4.44, 4.69, 25.51], [-6.19, 4.73, 26.16], [-6.18, 0.29, 26.36], [-5.97, 4.21, 27.63], [-0.88, 1.88, 6.78], [-0.89, 5.88, 8.16], [-0.89, 1.48, 8.28], [-2.66, 1.51, 8.9], [-0.89, 3.38, 9.02], [-0.89, 4.91, 9.58], [-2.66, 5.21, 10.04], [-0.89, 0.82, 10.52], [-2.67, 1.13, 10.97], [-2.66, 2.66, 11.5], [-0.89, 4.53, 11.67], [-2.66, 4.57, 12.27], [-2.66, 0.15, 12.4], [-0.89, 1.95, 13.77], [-2.66, 4.15, 13.78], [-0.89, 5.95, 15.15], [-0.89, 1.55, 15.3], [-2.66, 1.56, 15.9], [-0.89, 3.43, 16.05], [-0.89, 4.97, 16.58], [-2.66, 5.29, 17.05], [-0.89, 0.85, 17.5], [-2.66, 1.16, 17.97], [-2.66, 2.71, 18.5], [-0.89, 4.58, 18.65], [-2.66, 4.58, 19.25], [-2.66, 0.19, 19.4], [-0.89, 1.99, 20.77], [-2.66, 4.18, 20.78], [-0.86, 6.02, 22.17], [-0.88, 1.68, 22.29], [-2.64, 1.64, 22.91], [-0.88, 3.52, 23.05], [-0.88, 5.08, 23.56], [-2.62, 5.31, 24.11], [-0.89, 0.93, 24.59], [-2.67, 1.31, 24.92], [-2.64, 2.81, 25.5], [-0.89, 4.67, 25.94], [-2.72, 4.79, 26.22], [-2.73, 0.29, 26.41], [-3.15, 4.3, 27.73], [-7.98, 1.88, 6.78], [-7.99, 5.88, 8.16], [-7.98, 1.48, 8.28], [-9.76, 1.51, 8.9], [-7.99, 3.38, 9.02], [-7.99, 4.91, 9.58], [-9.76, 5.21, 10.04], [-7.99, 0.82, 10.52], [-9.76, 1.13, 10.97], [-9.76, 2.66, 11.5], [-7.99, 4.53, 11.67], [-9.76, 4.57, 12.27], [-9.76, 0.15, 12.4], [-7.99, 1.95, 13.77], [-9.76, 4.15, 13.78], [-7.99, 5.95, 15.15], [-7.99, 1.55, 15.3], [-9.76, 1.56, 15.9], [-7.99, 3.43, 16.05], [-7.99, 4.97, 16.58], [-9.76, 5.29, 17.05], [-7.99, 0.85, 17.5], [-9.76, 1.16, 17.97], [-9.76, 2.71, 18.5], [-7.99, 4.58, 18.65], [-9.76, 4.58, 19.25], [-9.76, 0.19, 19.4], [-7.99, 1.99, 20.77], [-9.76, 4.18, 20.78], [-8.07, 6.02, 22.19], [-7.99, 1.61, 22.28], [-9.78, 1.65, 22.93], [-8.01, 3.49, 23.05], [-8.0, 5.02, 23.59], [-9.8, 5.31, 24.16], [-8.0, 0.96, 24.54], [-9.76, 1.31, 24.95], [-9.78, 2.8, 25.54], [-7.99, 4.68, 25.64], [-9.75, 4.8, 26.3], [-9.72, 0.3, 26.47], [-9.48, 4.33, 27.86], [-0.58, 1.2, 49.03], [-9.42, 1.2, 49.22], [-8.78, 2.76, 48.49], [-6.82, 2.76, 48.41], [-9.47, 2.76, 46.66], [-0.75, 2.76, 46.59], [-6.74, 1.2, 45.77], [-8.77, 1.2, 45.75], [-0.77, 1.2, 43.92], [-9.4, 1.2, 43.89], [-8.75, 2.77, 43.03], [-6.81, 2.76, 42.99], [-9.47, 2.76, 41.28], [-0.77, 2.77, 41.24], [-6.73, 1.2, 40.38], [-8.75, 1.2, 40.35], [-0.77, 1.2, 38.53], [-9.4, 1.2, 38.5], [-8.75, 2.77, 37.64], [-6.81, 2.76, 37.6], [-9.47, 2.76, 35.88], [-0.77, 2.77, 35.85], [-6.73, 1.2, 34.99], [-8.75, 1.2, 34.96], [-0.77, 1.2, 33.14], [-9.4, 1.2, 33.11], [-8.74, 2.77, 32.27], [-6.8, 2.76, 32.24], [-9.51, 2.74, 30.5], [-0.79, 2.74, 30.43], [-6.79, 1.2, 29.67], [-8.61, 1.2, 29.86], [-5.9, 1.2, 49.03], [-4.1, 1.2, 49.22], [-3.45, 2.76, 48.49], [-1.5, 2.76, 48.41], [-4.15, 2.76, 46.66], [-6.08, 2.76, 46.59], [-1.42, 1.2, 45.77], [-3.45, 1.2, 45.75], [-6.09, 1.2, 43.92], [-4.07, 1.2, 43.89], [-3.43, 2.77, 43.03], [-1.49, 2.76, 42.99], [-4.15, 2.76, 41.28], [-6.09, 2.77, 41.24], [-1.41, 1.2, 40.38], [-3.43, 1.2, 40.35], [-6.09, 1.2, 38.53], [-4.07, 1.2, 38.5], [-3.43, 2.77, 37.64], [-1.49, 2.76, 37.6], [-4.15, 2.76, 35.88], [-6.09, 2.77, 35.85], [-1.41, 1.2, 34.99], [-3.43, 1.2, 34.96], [-6.09, 1.2, 33.14], [-4.08, 1.2, 33.1], [-3.42, 2.77, 32.26], [-1.49, 2.75, 32.25], [-4.18, 2.78, 30.44], [-6.13, 2.75, 30.4], [-1.47, 1.2, 29.69], [-3.29, 1.2, 29.83], [-0.58, 4.33, 49.03], [-9.42, 4.33, 49.22], [-8.78, 5.89, 48.49], [-6.82, 5.89, 48.41], [-9.47, 5.89, 46.66], [-0.75, 5.89, 46.59], [-6.74, 4.32, 45.77], [-8.77, 4.33, 45.75], [-0.77, 4.33, 43.92], [-9.4, 4.33, 43.89], [-8.75, 5.89, 43.03], [-6.81, 5.88, 42.99], [-9.47, 5.88, 41.28], [-0.77, 5.89, 41.24], [-6.73, 4.33, 40.38], [-8.75, 4.32, 40.35], [-0.77, 4.33, 38.53], [-9.4, 4.33, 38.5], [-8.75, 5.89, 37.64], [-6.81, 5.88, 37.6], [-9.47, 5.88, 35.88], [-0.77, 5.89, 35.85], [-6.73, 4.33, 34.99], [-8.75, 4.32, 34.96], [-0.78, 4.33, 33.13], [-9.4, 4.32, 33.11], [-8.74, 5.88, 32.27], [-6.8, 5.9, 32.24], [-9.51, 5.91, 30.5], [-0.79, 5.92, 30.44], [-6.91, 4.33, 29.85], [-8.78, 4.32, 29.66], [-5.9, 4.33, 49.03], [-4.1, 4.33, 49.22], [-3.45, 5.89, 48.49], [-1.5, 5.89, 48.41], [-4.15, 5.89, 46.66], [-6.08, 5.89, 46.59], [-1.42, 4.32, 45.77], [-3.45, 4.33, 45.75], [-6.09, 4.33, 43.92], [-4.07, 4.33, 43.89], [-3.43, 5.89, 43.03], [-1.49, 5.88, 42.99], [-4.15, 5.88, 41.28], [-6.09, 5.89, 41.24], [-1.41, 4.33, 40.38], [-3.43, 4.32, 40.35], [-6.09, 4.33, 38.53], [-4.07, 4.33, 38.5], [-3.43, 5.89, 37.64], [-1.49, 5.88, 37.6], [-4.15, 5.88, 35.88], [-6.09, 5.89, 35.85], [-1.41, 4.33, 34.99], [-3.43, 4.32, 34.96], [-6.1, 4.33, 33.13], [-4.08, 4.32, 33.11], [-3.42, 5.88, 32.26], [-1.49, 5.9, 32.26], [-4.18, 5.87, 30.44], [-6.13, 5.91, 30.4], [-1.43, 4.33, 29.84], [-3.28, 4.32, 29.66]], "relaxed_positions_A": [[-4.43, 1.88, 6.78], [-4.44, 5.88, 8.16], [-4.43, 1.48, 8.28], [-6.21, 1.51, 8.9], [-4.44, 3.38, 9.02], [-4.44, 4.91, 9.58], [-6.21, 5.21, 10.04], [-4.44, 0.82, 10.52], [-6.21, 1.13, 10.97], [-6.21, 2.66, 11.5], [-4.44, 4.53, 11.67], [-6.21, 4.57, 12.27], [-6.21, 0.15, 12.4], [-4.44, 1.95, 13.77], [-6.21, 4.15, 13.78], [-4.44, 5.95, 15.15], [-4.44, 1.55, 15.3], [-6.21, 1.56, 15.9], [-4.44, 3.43, 16.05], [-4.44, 4.97, 16.58], [-6.21, 5.29, 17.05], [-4.44, 0.85, 17.5], [-6.21, 1.16, 17.97], [-6.21, 2.71, 18.5], [-4.44, 4.58, 18.65], [-6.21, 4.58, 19.25], [-6.21, 0.19, 19.4], [-4.44, 1.99, 20.77], [-6.21, 4.18, 20.78], [-4.38, 6.01, 22.15], [-4.43, 1.62, 22.28], [-6.22, 1.59, 22.86], [-4.42, 3.48, 23.0], [-4.43, 5.01, 23.54], [-6.21, 5.33, 24.0], [-4.43, 0.93, 24.48], [-6.2, 1.23, 24.93], [-6.21, 2.77, 25.46], [-4.44, 4.65, 25.52], [-6.18, 4.67, 26.18], [-6.18, 0.25, 26.37], [-5.95, 4.17, 27.66], [-0.88, 1.88, 6.78], [-0.89, 5.88, 8.16], [-0.89, 1.48, 8.28], [-2.66, 1.51, 8.9], [-0.89, 3.38, 9.02], [-0.89, 4.91, 9.58], [-2.66, 5.21, 10.04], [-0.89, 0.82, 10.52], [-2.67, 1.13, 10.97], [-2.66, 2.66, 11.5], [-0.89, 4.53, 11.67], [-2.66, 4.57, 12.27], [-2.66, 0.15, 12.4], [-0.89, 1.95, 13.77], [-2.66, 4.15, 13.78], [-0.89, 5.95, 15.15], [-0.89, 1.55, 15.3], [-2.66, 1.56, 15.9], [-0.89, 3.43, 16.05], [-0.89, 4.97, 16.58], [-2.66, 5.29, 17.05], [-0.89, 0.85, 17.5], [-2.66, 1.16, 17.97], [-2.66, 2.71, 18.5], [-0.89, 4.58, 18.65], [-2.66, 4.58, 19.25], [-2.66, 0.19, 19.4], [-0.89, 1.99, 20.77], [-2.66, 4.18, 20.78], [-0.86, 6.0, 22.2], [-0.88, 1.66, 22.29], [-2.64, 1.62, 22.9], [-0.87, 3.5, 23.06], [-0.87, 5.05, 23.59], [-2.63, 5.31, 24.11], [-0.88, 0.91, 24.57], [-2.66, 1.27, 24.94], [-2.65, 2.78, 25.51], [-0.88, 4.66, 25.84], [-2.7, 4.73, 26.21], [-2.72, 0.26, 26.41], [-3.1, 4.27, 27.73], [-7.98, 1.88, 6.78], [-7.99, 5.88, 8.16], [-7.98, 1.48, 8.28], [-9.76, 1.51, 8.9], [-7.99, 3.38, 9.02], [-7.99, 4.91, 9.58], [-9.76, 5.21, 10.04], [-7.99, 0.82, 10.52], [-9.76, 1.13, 10.97], [-9.76, 2.66, 11.5], [-7.99, 4.53, 11.67], [-9.76, 4.57, 12.27], [-9.76, 0.15, 12.4], [-7.99, 1.95, 13.77], [-9.76, 4.15, 13.78], [-7.99, 5.95, 15.15], [-7.99, 1.55, 15.3], [-9.76, 1.56, 15.9], [-7.99, 3.43, 16.05], [-7.99, 4.97, 16.58], [-9.76, 5.29, 17.05], [-7.99, 0.85, 17.5], [-9.76, 1.16, 17.97], [-9.76, 2.71, 18.5], [-7.99, 4.58, 18.65], [-9.76, 4.58, 19.25], [-9.76, 0.19, 19.4], [-7.99, 1.99, 20.77], [-9.76, 4.18, 20.78], [-8.05, 6.0, 22.18], [-7.99, 1.62, 22.28], [-9.77, 1.62, 22.92], [-8.0, 3.48, 23.04], [-7.99, 5.02, 23.58], [-9.77, 5.31, 24.16], [-7.99, 0.92, 24.52], [-9.75, 1.26, 24.97], [-9.75, 2.77, 25.56], [-7.97, 4.65, 25.64], [-9.72, 4.72, 26.27], [-9.72, 0.26, 26.45], [-9.49, 4.3, 27.85], [-0.58, 1.2, 49.01], [-9.42, 1.2, 49.21], [-8.78, 2.77, 48.48], [-6.83, 2.77, 48.4], [-9.47, 2.77, 46.65], [-0.76, 2.76, 46.57], [-6.75, 1.2, 45.76], [-8.78, 1.2, 45.73], [-0.77, 1.2, 43.91], [-9.4, 1.21, 43.88], [-8.76, 2.77, 43.02], [-6.81, 2.76, 42.98], [-9.47, 2.76, 41.26], [-0.77, 2.77, 41.23], [-6.74, 1.21, 40.37], [-8.76, 1.2, 40.33], [-0.77, 1.2, 38.52], [-9.4, 1.21, 38.49], [-8.76, 2.77, 37.62], [-6.81, 2.76, 37.59], [-9.47, 2.76, 35.87], [-0.77, 2.77, 35.84], [-6.74, 1.21, 34.97], [-8.76, 1.2, 34.94], [-0.78, 1.2, 33.13], [-9.4, 1.2, 33.1], [-8.75, 2.77, 32.25], [-6.82, 2.76, 32.22], [-9.52, 2.74, 30.47], [-0.8, 2.73, 30.41], [-6.8, 1.21, 29.63], [-8.62, 1.2, 29.8], [-5.91, 1.2, 49.01], [-4.1, 1.2, 49.21], [-3.46, 2.77, 48.48], [-1.5, 2.77, 48.4], [-4.15, 2.77, 46.65], [-6.08, 2.76, 46.57], [-1.43, 1.2, 45.76], [-3.45, 1.2, 45.73], [-6.1, 1.2, 43.91], [-4.08, 1.21, 43.88], [-3.43, 2.77, 43.02], [-1.49, 2.76, 42.98], [-4.15, 2.76, 41.26], [-6.09, 2.77, 41.23], [-1.41, 1.21, 40.37], [-3.43, 1.2, 40.33], [-6.1, 1.2, 38.52], [-4.08, 1.21, 38.49], [-3.43, 2.77, 37.62], [-1.49, 2.76, 37.59], [-4.15, 2.76, 35.87], [-6.09, 2.77, 35.84], [-1.41, 1.21, 34.97], [-3.43, 1.2, 34.94], [-6.1, 1.21, 33.12], [-4.09, 1.2, 33.08], [-3.44, 2.77, 32.24], [-1.5, 2.76, 32.23], [-4.19, 2.77, 30.43], [-6.14, 2.74, 30.38], [-1.48, 1.2, 29.64], [-3.3, 1.2, 29.78], [-0.58, 4.33, 49.01], [-9.42, 4.33, 49.21], [-8.78, 5.89, 48.48], [-6.83, 5.89, 48.4], [-9.47, 5.89, 46.65], [-0.76, 5.89, 46.57], [-6.75, 4.33, 45.76], [-8.78, 4.33, 45.73], [-0.77, 4.33, 43.91], [-9.4, 4.33, 43.88], [-8.76, 5.89, 43.02], [-6.81, 5.88, 42.98], [-9.47, 5.88, 41.26], [-0.77, 5.89, 41.23], [-6.74, 4.33, 40.37], [-8.76, 4.33, 40.33], [-0.77, 4.33, 38.52], [-9.4, 4.33, 38.49], [-8.76, 5.89, 37.62], [-6.81, 5.88, 37.59], [-9.47, 5.88, 35.87], [-0.77, 5.89, 35.84], [-6.74, 4.33, 34.97], [-8.76, 4.33, 34.94], [-0.79, 4.33, 33.11], [-9.41, 4.33, 33.09], [-8.75, 5.88, 32.25], [-6.82, 5.89, 32.22], [-9.52, 5.91, 30.47], [-0.8, 5.93, 30.41], [-6.92, 4.34, 29.85], [-8.79, 4.32, 29.66], [-5.91, 4.33, 49.01], [-4.1, 4.33, 49.21], [-3.46, 5.89, 48.48], [-1.5, 5.89, 48.4], [-4.15, 5.89, 46.65], [-6.08, 5.89, 46.57], [-1.43, 4.33, 45.76], [-3.45, 4.33, 45.73], [-6.1, 4.33, 43.91], [-4.08, 4.33, 43.88], [-3.43, 5.89, 43.02], [-1.49, 5.88, 42.98], [-4.15, 5.88, 41.26], [-6.09, 5.89, 41.23], [-1.41, 4.33, 40.37], [-3.43, 4.33, 40.33], [-6.1, 4.33, 38.52], [-4.08, 4.33, 38.49], [-3.43, 5.89, 37.62], [-1.49, 5.88, 37.59], [-4.15, 5.88, 35.87], [-6.09, 5.89, 35.84], [-1.41, 4.33, 34.97], [-3.43, 4.33, 34.94], [-6.11, 4.33, 33.12], [-4.09, 4.33, 33.09], [-3.43, 5.88, 32.24], [-1.5, 5.9, 32.23], [-4.19, 5.88, 30.42], [-6.14, 5.92, 30.39], [-1.45, 4.33, 29.84], [-3.31, 4.32, 29.67]], "largest_force_eV_per_A": 0.039}, "notes_on_the_results": {"warnings": ["The joined cell has next to no gap in r²SCAN, so the offsets depend on how the states there are filled."]}, "run_times": ["structure search with the learned potential PET-MAD and D3 (254 atoms): 648 s on 16 vCPUs (AMD EPYC).", "r²SCAN+rVV10 potentials and edges of a bulk crystal in our DFT code, 2 runs (8 to 14 atoms): 5 to 6 s each on 16 vCPUs (AMD EPYC).", "HSE06 band edges of a bulk crystal in our DFT code, 2 runs (8 to 14 atoms): 7 to 11 s each on 16 vCPUs (AMD EPYC).", "r²SCAN+rVV10 relaxation of a slab in our DFT code, 3 runs (126 to 254 atoms): 82 to 1,625 s each on 16 vCPUs (AMD EPYC, Intel Xeon).", "r²SCAN+rVV10 single point of a slab in our DFT code, 3 runs (126 to 254 atoms): 52 to 441 s each on 16 vCPUs (AMD EPYC, Intel Xeon)."]}